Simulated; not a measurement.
{"reaction": "SiCl4 + HBr → SiBrCl3 + HCl", "what": "Protolysis in the gas: the Br of HBr takes the place of Cl on Si, and that leaves with its H.", "about": "One reaction of two uncharged molecules in the gas. The first is a precursor for atomic layer or chemical vapour deposition, a fragment of one or the product of its earlier exchanges, and the other a co-reactant, etchant, by-product or radical that it may meet. Such reactions run where doses overlap, and are only analogues of those on a surface. The reaction was listed by rule, so the same pair may react faster in another way, and its molecules may never have been made. Each is taken as a monomer, though some, such as BH3 and many of Al's, dimerise. Formulas show which atoms are joined, and no multiple bonds.", "method": {"program": "PySCF 2.15.1, in Gaussian basis sets with density fitting. Elements beyond Kr have scalar-relativistic core potentials, and lighter ones no relativity.", "search": "The learned potential OrbMol-v2 searched each molecule's shapes, conformers and spins. It sought the path from random guesses with the bonds half made, and by drawing the free molecules together, and followed each saddle down on both sides. Isomers of one complex are taken to interconvert freely.", "structures": "The lowest few forms of each molecule and the lowest path's saddles were relaxed in ωB97X-D3(BJ), in def2-TZVP with def2-SVP on C and H. So were that path's intermediates, and the reactants' complex and the deepest one where the potential binds them by over 34 kJ/mol, in one whole spin. That functional also gave the harmonic vibrations (by finite differences), the dipoles, the Mayer bond orders and the Hirshfeld charges, whose free atoms are spherical, spin-restricted Hartree–Fock ones.", "energies": "Single points on those structures in def2-TZVPD, with no counterpoise correction. ωB97M-V is the main method, and each molecule has the spin that is lowest in it. Open shells are unrestricted, and so is a singlet saddle, pair's complex or molecule with a partly filled d shell, where ωB97X-D3(BJ) finds that lower. Those states were tested for stability only in that functional, from which the others start. The d⁰ molecules of Cr, Ru and Os were tested too, unless a doubt says otherwise, but are taken as open shells only where all four functionals prefer that by 8 kJ/mol or more, since exact exchange favours it. Other singlet molecules are restricted and untested. r²SCAN has no exact exchange, and usually puts barriers too low. Spin–orbit coupling is left out, but for the levels of free O, OH and halogen atoms, which are from separate first-order PBE0 runs in our DFT code.", "CCSD(T)": "On restricted Hartree–Fock orbitals with a frozen core, in def2-TZVPP, plus MP2's change on going to def2-QZVPP. It isn't extrapolated to a complete basis. Transition metals' outer s and p shells, and the d shells of Ga to Br and In to I, are correlated in these valence bases with no counterpoise correction, which overbinds their saddles and complexes (by up to 26 kJ/mol, or 39%, in a few tests in MP2).", "thermal_terms": "Ideal gases at 1 bar, of rigid rotors with unscaled harmonic vibrations, each in one conformer. The entropy of modes under about 100 cm⁻¹ is damped by Grimme's formula. All the methods share these terms.", "rates": "Transition-state theory from the free reactants over each saddle, with Eckart's tunnelling. That is in series with their meeting, as hard spheres 5 Å across, and with the products' parting, by detailed balance with such a meeting (or for a single product, with its falling apart at kT/h). They're forward rates, in the limit of high pressure, with any complex in a steady state. An error of 10 kJ/mol changes one eightfold at 300 °C. The shared entropies' error can be tenfold too, and isn't in the spread."}, "known_errors": ["Against measurements on small molecules, ωB97M-V missed three of our five marks. Its reaction enthalpies are off by 7 kJ/mol on average (8%) in 27 cases with no transition metal, which passed, and by 20 (24%) in 14 with one, which missed. Its 16 rates of abstraction are off threefold on average, which passed. Its 12 other rates are off twentyfold, and their changes between like cases by 106%, which missed. The worst are its only two of transition metals: Ti(NMe2)4 with NH3 is ten million times too slow, for no known reason, and Fe(CO)4 with H2, which changes spin, 20,000 times too fast. Its 20 activation energies are off by 7 kJ/mol (42%), which missed. In that order CCSD(T), which lacks that Ti case, is off by 6%, 16%, elevenfold, eightfold and 21%. Four more cases have no calculated rate. Nearly all the rates are of silanes and germanes, and none is of Mo, W, Ru, Rh or Ir, nor of an exchange between centres, a silylation, an addition to an oxo or a transfer of O.", "In 47 random cases with a rate, most of them small, a separate search from other random starts gave one over ten times higher in 1 (2%), by 300,000 times, and over ten times lower in 2.", "DFT refines only the potential's lowest saddle for a stage, unless that fails. "], "molecules": {"SiCl4": {"spin": "singlet", "reacting_bonds": ["Si–Cl 2.02 Å, order 1.25"], "charges_e": ["Si +0.34"], "dipole_D": 0.01, "symmetry_number": 12}, "HBr": {"spin": "singlet", "reacting_bonds": ["H–Br 1.42 Å, order 0.99"], "dipole_D": 0.95, "symmetry_number": 1}, "SiBrCl3": {"spin": "singlet", "reacting_bonds": ["Si–Br 2.18 Å, order 1.25"], "charges_e": ["Si +0.32"], "dipole_D": 0.09, "symmetry_number": 3}, "HCl": {"spin": "singlet", "reacting_bonds": ["H–Cl 1.28 Å, order 0.99"], "dipole_D": 1.26, "symmetry_number": 1}}, "reaction_enthalpy_at_298_K_kJ_mol": {"ωB97M-V": 7.7, "PW6B95-D3(BJ)": 6.4, "PBE0-D3(BJ)": 5.4, "r²SCAN-D4": 8.0, "CCSD(T)": 6.1, "range": "2.6 kJ/mol, of values near zero", "signs": "agree"}, "of_which_zero_point_kJ_mol": 0.4, "reaction_entropy_at_298_K_J_mol_K": 11.1, "ωB97M-V_reaction_free_energy_at_1_bar_kJ_mol": {"100 °C": 3.6, "200 °C": 2.6, "300 °C": 1.6, "400 °C": 0.6}, "paths": [{"whole_spin": "singlet", "tries": 192, "path": "The lowest found. A lower one may exist.", "stages": [{"saddle_between": "the reactants' complex and the products' complex, by descents in DFT", "imaginary_mode_cm-1": "423i", "enthalpy_over_the_free_reactants_at_298_K_kJ_mol": {"ωB97M-V": 171.9, "PW6B95-D3(BJ)": 162.3, "PBE0-D3(BJ)": 151.9, "r²SCAN-D4": 153.0, "CCSD(T)": 178.9, "range": "27.0 kJ/mol, 17% of their mean size", "signs": "agree"}, "of_which_zero_point_kJ_mol": -0.8, "entropy_at_298_K_J_mol_K": -130.1, "parting": ["Si–Cl 2.33 Å, order 0.69", "H–Br 1.85 Å, order 0.30"], "forming": ["Si–Br 2.50 Å, order 0.74", "H–Cl 1.41 Å, order 0.65"], "charge_on_the_first_reactants_atoms_e": 0.03, "structure_Å": "Cl 0.00 0.00 0.00; Si -0.37 2.29 -0.22; Cl 1.70 2.46 -0.27; Cl -0.78 3.06 -2.05; Cl -0.72 3.38 1.46; Br -2.69 1.36 -0.10; H -1.41 0.02 0.02"}]}], "rates": {"°C": [100, 200, 300, 400], "log10_rate_constant_cm3_per_molecule_and_s": {"ωB97M-V": [-37.3, -32.1, -28.6, -26.2], "PW6B95-D3(BJ)": [-35.9, -31.0, -27.8, -25.5], "PBE0-D3(BJ)": [-34.5, -29.9, -26.8, -24.7], "r²SCAN-D4": [-34.6, -30.0, -26.9, -24.7], "CCSD(T)": [-38.2, -32.8, -29.3, -26.7], "range": [3.7, 2.9, 2.5, 2.0]}, "ωB97M-V_log10_chance_per_collision": [-27.7, -22.6, -19.2, -16.8], "ωB97M-V_limited_at_300_°C_by": "a saddle", "ωB97M-V_tunnelling_factor_at_the_highest_saddle": [1.1, 1.1, 1.0, 1.0]}, "run_times": ["search over shapes, conformers and spins, with the learned potential OrbMol-v2, 4 runs (2 to 5 atoms): 10 to 14 s each on 4 vCPUs (AMD EPYC, Intel Xeon).", "ωB97X-D3(BJ) relaxations and vibrations, and single points in four functionals, in PySCF, 2 runs (5 atoms): 105 to 165 s each on 8 vCPUs (AMD EPYC).", "ωB97X-D3(BJ) relaxations and vibrations, and single points in four functionals, in PySCF, 2 runs (2 atoms): 8 to 10 s each on 4 vCPUs (AMD EPYC).", "search for a reaction's path, with the learned potential OrbMol-v2, 2 runs (7 atoms): 148 to 215 s each on 16 vCPUs (AMD EPYC).", "ωB97X-D3(BJ) saddle search and vibrations, and single points in four functionals, in PySCF (7 atoms): 1,205 s on 8 vCPUs (AMD EPYC).", "CCSD(T) in a triple-zeta basis, and MP2 in that and a quadruple-zeta one, in PySCF (7 atoms): 458 s on 16 vCPUs (AMD EPYC).", "CCSD(T) in a triple-zeta basis, and MP2 in that and a quadruple-zeta one, in PySCF, 2 runs (5 atoms): 164 to 267 s each on 8 vCPUs (AMD EPYC).", "CCSD(T) in a triple-zeta basis, and MP2 in that and a quadruple-zeta one, in PySCF, 2 runs (2 atoms): 4 to 6 s each on 4 vCPUs (AMD EPYC)."]}